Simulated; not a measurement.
{"formula": "La2Pt2Ga", "space_group": "Cmmm", "property": "plasma frequency and Fermi velocity", "method": {"name": "r²SCAN", "program": "The DFT code and BoltzTraP2 26.3.1", "known_error": "In our tests on 28 metals, its plasma frequencies missed the measured ones by 13% in the median and were mostly too high, most of all in the magnets Fe and FeSn, at 1.7 and 2.6 times the measured."}, "notes": ["BoltzTraP2 interpolated the bands from 735 irreducible k-points. The sums over the Fermi surface are at 300 K, without spin–orbit coupling. The plasma frequency is Drude's, unscreened. All electrons are taken to have one mean free path λ, which isn't calculated. Correlations that make electrons heavier are left out."], "structure": {"cell": {"a": 4.216, "b": 14.546, "c": 3.941}, "sites": [["La", "4i", 0, 0.131, 0], ["Pt", "4j", 0, 0.3191, 0.5], ["Ga", "2c", 0.5, 0, 0.5]], "relaxed_in": "r²SCAN", "starting_structure": "a guess, made by putting other elements into a known structure and scaling its cell"}, "values": {"plasma_frequency_eV": 3.7, "rms_fermi_velocity_1e5_m_per_s": 4.42, "resistivity_times_mean_free_path_1e-16_ohm_m2": 18.1, "lowest_plasma_frequency_eV": 3.58, "highest_plasma_frequency_eV": 3.89, "resistivity_times_mean_free_path_along_best_axis_1e-16_ohm_m2": 17.5, "resistivity_times_mean_free_path_along_worst_axis_1e-16_ohm_m2": 18.7}, "ground_state": {"method": "r²SCAN", "program": "dft", "energy_above_hull_meV_per_atom": 86, "magnetic_order": "none"}, "notes_on_the_results": {"notes": ["The plasma frequency is 3.89 eV along a, 3.61 along b and 3.58 along c, with a root mean square of 3.70. On their own k-mesh, these sums have 0.65 states per eV and atom at the Fermi level.", "The resistivity times λ is 17.5 × 10⁻¹⁶ Ω m² along a, 17.9 along c and 18.7 along b, with a harmonic mean of 18.1."]}, "run_times": {"this_property": ["r²SCAN single point with band energies, 4 runs (5 atoms, 384 k-points): from 12 s (bands at 116 k-points) to 22 s (bands at 320 k-points) on 4 vCPUs (AMD EPYC), summing to 67 s.", "r²SCAN single point with band energies (5 atoms, 384 k-points, bands at 735 k-points): 12 s on 16 vCPUs (AMD EPYC).", "BoltzTraP2, band interpolation and Boltzmann transport, 3 runs (5 atoms): from 5 s (5 bands, 116 irreducible k-points) to 11 s (6 bands, 735 irreducible k-points) on 4 vCPUs (AMD EPYC), summing to 22 s.", "Together these used 9.1 vCPU-minutes."]}}